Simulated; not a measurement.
{"material": "F-43m GaAs(110) on P-1 Ca₂V₂O₇(001)", "family": "junctions of semiconductors and insulators", "design": {"substrate": "Ca2V2O7", "film": "GaAs", "fit": 1}, "method": "One abrupt interface between two stoichiometric slabs in vacuum, at 0 K, with the film strained to the substrate. Indices are on the axes of each space group's standard setting. Each crystal was relaxed beforehand in r²SCAN+rVV10 in VASP. The learned potential PET-MAD ranked its faces and endings, and with D3 chose the arrangement, and but for magnetic metals and some other magnets set the film's thinning and inner displacements and each slab's far face, which DFT holds as they are. r²SCAN+rVV10 in our DFT code (PAW, 480 eV, dipole correction) relaxed up to 6 Å on each side of the interface, and the same atoms of each slab alone, for up to three pairs of endings. The values are those of the pair with the highest work of separation less the cost of its two cuts, which is the potential's less what the bare slabs gain in DFT. Band edges are those of the unstrained bulk crystals in HSE06, plus any spin–orbit shift from r²SCAN in VASP, lined up by the atoms' potentials in each slab's middle, and followed to the interface along any field there.", "check_against_measurements": {"summary": "The valence offsets were compared with published measurements on 103 pairs, whatever face was measured, and the conduction offsets on 40, many of them derived from measured gaps. They were 0.91 and 0.93 eV off (root mean square). Half of the valence offsets were within 0.38 eV, but 19 missed by over 1 eV, and the worst by 3.9 eV. Sorted afterwards, those with a face that is said to be made neutral by a partly filled plane, or with a warning of a field, did no better than predicting no change, and those with a gap of over 6 eV were about 1.2 eV off. The work and the dipole are unchecked. About a fifth of the library was added after this comparison: most of its magnets, ordered alloys and semimetals, every crystal of over 24 atoms, and those with Pr, Nd or a noble gas.", "properties": {"valence offset": {"bar": "missed, with a mean error in a change of 0.92 eV, against a bar of 0.35 and 1.76 for predicting no change", "least_change_taken_as_resolved": "0.95 eV"}, "conduction offset": {"bar": "missed, with a mean error in a change of 0.70 eV, against a bar of 0.35 and 1.42 for predicting no change", "least_change_taken_as_resolved": "0.95 eV"}}}, "known_limit": "Our DFT code often warns that a k-mesh, which is shifted off Γ, lacks the crystal's symmetry. For 107 bulk crystals with that warning, the HSE06 gaps were within 0.1 eV of VASP's. Its effect on the slabs is untested.", "warnings": ["Nothing tests how far the two crystals would react in time, or whether this interface could be grown. Other faces, endings or oxygen contents can give very different values."], "caution": "Some of these results are doubtful; see the notes after them.", "substrate": {"formula": "Ca2V2O7", "space_group": "P-1", "lattice_lengths_A": [6.649, 6.915, 6.995], "face": "(001)", "cells_in_the_ending": 1, "outer_planes_before_relaxing": "O, CaO₂ at 0.5 Å, CaVO at 1.1 Å, VO at 1.8 Å", "on_the_relaxed_bare_face": "each element's outermost atom lies at a depth of 0.0 Å for O, 0.8 Å for Ca and 1.2 Å for V", "hse06_gap_eV": 4.51, "r2scan_rvv10_gap_without_spin_orbit_coupling_eV": 3.19, "spin_orbit_coupling_included": false, "bare_ionisation_energy_eV": 7.8, "bare_electron_affinity_eV": 3.29}, "film": {"formula": "GaAs", "space_group": "F-43m", "lattice_lengths_A": [5.65, 5.65, 5.65], "face": "(110)", "cells_in_the_ending": 1, "outer_planes_before_relaxing": "GaAs, GaAs at 2.0 Å", "on_the_relaxed_bare_face": "each element's outermost atom lies at a depth of 0.0 Å for As and 0.7 Å for Ga", "note": "The lattice lengths are the unstrained crystal's, and the bare levels the strained film's.", "hse06_gap_eV": 1.31, "r2scan_rvv10_gap_without_spin_orbit_coupling_eV": 1.02, "spin_orbit_coupling_included": true, "bare_ionisation_energy_eV": 5.19, "bare_electron_affinity_eV": 3.89}, "fit": "4 cells of GaAs(110) on 2 of Ca₂V₂O₇(001), with [1-12] along [010], in 91.3 Å² and 228 atoms; the film is strained by +3.3% and −2.1% in the plane and −0.6% along its normal", "values": {"valence_offset_eV": 3.56, "conduction_offset_eV": 0.36, "work_of_separation_J_per_m2": 0.42, "shortest_distance_across_A": 1.94, "interface_dipole_eV": 0.95, "alignment": "staggered (type II), with the lower conduction edge in Ca₂V₂O₇ and the higher valence edge in GaAs"}, "standard_errors": {}, "definitions": {"valence_offset_eV": "The film's valence edge less the substrate's.", "conduction_offset_eV": "The film's conduction edge less the substrate's.", "work_of_separation_J_per_m2": "The energy to part the interface into two relaxed slabs, with the film still strained.", "shortest_distance_across_A": "The shortest distance between an atom of the substrate and one of the film.", "interface_dipole_eV": "How far joining raises the film's levels against the substrate's, from where a common vacuum level puts them."}, "search": ["the learned potential PET-MAD, with D3's dispersion, relaxed 32 placings of 2 pairs of endings, and has a work of separation of 0.48 J/m² for this one", "Ca₂V₂O₇ ends, before relaxing and in one cell of its face, in O, CaO₂ at 0.5 Å, CaVO at 1.1 Å, VO at 1.8 Å", "GaAs ends, before relaxing and in one cell of its face, in GaAs, GaAs at 2.0 Å"], "other_endings": ["in the same DFT with Ca₂V₂O₇ ending in O, O₂ at 1.3 Å, V at 1.8 Å, CaVO at 2.4 Å (the cut goes through a plane of VO₂, and leaves it partly filled, with O), which ranks 0.25 J/m² behind: valence offset +2.95 eV, conduction offset −0.25 eV, dipole −1.13 eV and work of separation 0.23 J/m², with a bare ionisation energy of 9.27 eV for Ca₂V₂O₇ and As–O nearest across (its joined cell's furthest atom, of Ga, moved 0.76 Å; less sure, for next to no gap in the joined cell)"], "bonding": "shortest distance across 1.94 Å (Ga–O, the film's atom first); contacts within 1.17 times their covalent radii and 0.7 Å of both atoms' shortest: Ga–O 2.2 per nm² at 1.94–2.08 Å, As–Ca 4.4 per nm² at 3.05–3.42 Å, Ga–Ca 1.1 per nm² at 3.25 Å", "structure": {"cell_A": [[0.838, 6.864, 0.0], [-13.297, 0.0, 0.0], [0.0, 0.0, 56.0]], "symbols": "O O Ca O O Ca V V O O O O O O V V Ca O O Ca O O O O Ca O O Ca V V O O O O O O V V Ca O O Ca O O O O Ca O O Ca V V O O O O O O V V Ca O O Ca O O O O Ca O O Ca V V O O O O O O V V Ca O O Ca O O O O Ca O O Ca V V O O O O O O V V Ca O O Ca O O O O Ca O O Ca V V O O O O O O V V Ca O O Ca O O Ga As Ga As Ga As Ga As Ga As Ga As Ga As Ga As Ga As Ga As Ga As Ga As Ga As Ga As Ga As Ga As Ga As Ga As Ga As Ga As Ga As Ga As Ga As Ga As Ga As Ga As Ga As Ga As Ga As Ga As Ga As Ga As Ga As Ga As Ga As Ga As Ga As Ga As Ga As Ga As Ga As Ga As Ga As Ga As Ga As Ga As Ga As Ga As", "substrate_atoms": 132, "positions_from_the_learned_potential_A": [[-3.08, 1.61, 7.09], [-1.64, 3.96, 7.7], [-2.12, 6.26, 7.92], [-6.13, 1.82, 7.61], [0.14, 6.25, 7.86], [-5.98, 4.02, 8.27], [-2.56, 2.63, 8.28], [0.07, 0.67, 8.67], [-4.16, 6.53, 8.9], [-3.93, 3.26, 9.12], [-1.58, 1.52, 9.3], [-2.1, 5.77, 10.19], [0.15, 4.03, 10.47], [-6.16, 0.94, 10.53], [-3.84, 6.79, 10.72], [-1.14, 4.82, 11.26], [-4.47, 3.29, 11.42], [-3.71, 1.1, 11.44], [-4.31, 5.62, 11.8], [-1.44, 1.32, 11.79], [-2.1, 3.62, 12.03], [-0.5, 5.85, 12.42], [-6.29, 1.45, 13.39], [-4.71, 3.68, 13.79], [-5.35, 5.97, 13.98], [-2.52, 1.68, 13.98], [-3.09, 6.17, 14.39], [-2.31, 4.0, 14.39], [-5.67, 2.48, 14.59], [-3.01, 0.54, 15.08], [-0.64, 6.37, 15.23], [-0.3, 3.24, 15.4], [-4.67, 1.53, 15.66], [-5.2, 5.66, 16.43], [-2.92, 3.95, 16.69], [-2.59, 0.82, 16.87], [-0.22, 6.65, 17.02], [-4.21, 4.71, 17.51], [-0.91, 3.19, 17.7], [-0.13, 1.02, 17.7], [-0.7, 5.51, 18.12], [-4.53, 1.22, 18.12], [-5.16, 3.51, 18.3], [-3.58, 5.74, 18.7], [-2.72, 1.34, 19.67], [-1.13, 3.58, 20.07], [-1.75, 5.89, 20.27], [-5.62, 1.54, 20.34], [0.64, 6.05, 20.81], [-5.32, 3.89, 20.58], [-2.08, 2.37, 20.86], [-6.15, 0.36, 21.37], [-3.77, 6.23, 21.55], [-3.34, 3.16, 21.69], [-1.03, 1.42, 21.87], [-1.76, 5.63, 22.69], [-6.03, 3.79, 22.75], [-5.84, 0.4, 23.27], [-3.31, 6.58, 23.36], [-0.72, 4.7, 23.8], [-3.99, 3.35, 24.04], [-3.36, 1.12, 23.74], [-3.47, 5.62, 24.8], [-1.05, 1.24, 24.14], [-1.69, 3.45, 24.43], [-0.21, 5.86, 24.9], [-9.73, 1.61, 7.09], [-8.29, 3.96, 7.7], [-8.76, 6.26, 7.92], [-12.78, 1.82, 7.61], [-6.51, 6.25, 7.86], [-12.63, 4.02, 8.27], [-9.21, 2.63, 8.28], [-6.57, 0.67, 8.67], [-10.8, 6.53, 8.9], [-10.57, 3.26, 9.12], [-8.23, 1.52, 9.3], [-8.75, 5.77, 10.19], [-6.5, 4.03, 10.47], [-12.81, 0.94, 10.53], [-10.48, 6.79, 10.72], [-7.79, 4.82, 11.26], [-11.12, 3.29, 11.42], [-10.36, 1.1, 11.44], [-10.96, 5.62, 11.8], [-8.09, 1.32, 11.79], [-8.75, 3.62, 12.03], [-7.15, 5.85, 12.42], [-12.94, 1.45, 13.39], [-11.36, 3.68, 13.79], [-11.99, 5.97, 13.98], [-9.17, 1.68, 13.98], [-9.74, 6.17, 14.39], [-8.96, 4.0, 14.39], [-12.32, 2.48, 14.59], [-9.66, 0.54, 15.08], [-7.28, 6.37, 15.23], [-6.95, 3.24, 15.4], [-11.32, 1.53, 15.66], [-11.85, 5.66, 16.43], [-9.57, 3.95, 16.69], [-9.24, 0.82, 16.87], [-6.86, 6.65, 17.02], [-10.85, 4.71, 17.51], [-7.56, 3.19, 17.7], [-6.78, 1.02, 17.7], [-7.35, 5.51, 18.12], [-11.18, 1.22, 18.12], [-11.81, 3.51, 18.3], [-10.23, 5.74, 18.7], [-9.37, 1.34, 19.67], [-7.8, 3.56, 20.12], [-8.43, 5.87, 20.18], [-12.15, 1.52, 20.3], [-6.19, 6.04, 20.6], [-12.1, 3.84, 20.65], [-8.77, 2.35, 20.87], [-12.58, 0.43, 21.45], [-10.1, 6.39, 21.75], [-10.08, 3.11, 21.65], [-7.82, 1.3, 21.92], [-7.98, 5.73, 23.53], [-12.73, 3.96, 22.96], [-12.24, 0.86, 23.26], [-9.93, 6.57, 23.59], [-7.18, 4.21, 23.9], [-10.79, 3.04, 23.85], [-10.08, 0.91, 24.6], [-10.61, 5.33, 24.37], [-7.83, 0.86, 24.23], [-8.4, 3.07, 24.04], [-6.14, 3.95, 25.31], [-7.26, 1.13, 48.24], [-9.57, 1.36, 48.91], [-10.19, 2.47, 46.79], [-5.55, 6.35, 46.7], [-7.09, 0.77, 44.71], [-9.52, 1.23, 44.74], [-10.2, 2.48, 42.74], [-5.56, 6.36, 42.74], [-7.08, 0.76, 40.76], [-9.51, 1.21, 40.76], [-10.2, 2.48, 38.77], [-5.56, 6.36, 38.77], [-7.08, 0.76, 36.78], [-9.51, 1.21, 36.78], [-10.2, 2.48, 34.8], [-5.56, 6.36, 34.8], [-7.08, 0.76, 32.81], [-9.51, 1.21, 32.81], [-10.25, 2.49, 30.87], [-5.52, 6.38, 30.86], [-7.03, 0.84, 28.91], [-9.48, 1.13, 28.98], [-10.3, 2.71, 27.41], [-5.75, 6.67, 26.82], [-3.73, 2.84, 48.24], [-6.03, 3.08, 48.91], [-6.65, 4.18, 46.79], [-2.85, 1.2, 46.7], [-3.55, 2.49, 44.71], [-5.98, 2.95, 44.74], [-6.66, 4.2, 42.74], [-2.86, 1.21, 42.74], [-3.55, 2.48, 40.76], [-5.98, 2.93, 40.76], [-6.66, 4.2, 38.77], [-2.86, 1.21, 38.77], [-3.55, 2.48, 36.78], [-5.98, 2.93, 36.78], [-6.66, 4.2, 34.8], [-2.86, 1.21, 34.8], [-3.55, 2.48, 32.81], [-5.98, 2.93, 32.81], [-6.65, 4.23, 30.84], [-2.86, 1.22, 30.83], [-3.53, 2.5, 28.82], [-5.93, 2.99, 28.88], [-6.7, 4.46, 27.07], [-2.89, 1.37, 26.76], [-0.19, 4.56, 48.24], [-2.5, 4.79, 48.91], [-3.12, 5.9, 46.79], [-12.61, 2.92, 46.7], [-0.02, 4.21, 44.71], [-2.45, 4.66, 44.74], [-3.13, 5.91, 42.74], [-12.62, 2.93, 42.74], [-0.02, 4.2, 40.76], [-2.44, 4.64, 40.76], [-3.13, 5.91, 38.77], [-12.62, 2.93, 38.77], [-0.02, 4.2, 36.78], [-2.44, 4.64, 36.78], [-3.13, 5.91, 34.8], [-12.62, 2.93, 34.8], [-0.02, 4.2, 32.81], [-2.44, 4.64, 32.81], [-3.09, 5.9, 30.75], [-12.68, 2.95, 30.77], [-0.09, 4.16, 28.66], [-2.5, 4.69, 28.64], [-3.37, 6.19, 26.73], [-12.59, 2.88, 26.66], [-9.96, 6.28, 48.24], [-12.26, 6.51, 48.91], [-0.42, 0.75, 46.79], [-9.08, 4.63, 46.7], [-9.78, 5.92, 44.71], [-12.21, 6.38, 44.74], [-0.43, 0.76, 42.74], [-9.09, 4.64, 42.74], [-9.78, 5.91, 40.76], [-12.21, 6.36, 40.76], [-0.43, 0.76, 38.77], [-9.09, 4.64, 38.77], [-9.78, 5.91, 36.78], [-12.21, 6.36, 36.78], [-0.43, 0.76, 34.8], [-9.09, 4.64, 34.8], [-9.78, 5.91, 32.81], [-12.21, 6.36, 32.81], [-0.45, 0.76, 30.85], [-9.09, 4.63, 30.87], [-9.74, 5.84, 28.84], [-12.18, 6.26, 28.92], [-0.59, 0.98, 27.37], [-9.12, 4.69, 26.81]], "relaxed_positions_A": [[-3.08, 1.61, 7.09], [-1.64, 3.96, 7.7], [-2.12, 6.26, 7.92], [-6.13, 1.82, 7.61], [0.14, 6.25, 7.86], [-5.98, 4.02, 8.27], [-2.56, 2.63, 8.28], [0.07, 0.67, 8.67], [-4.16, 6.53, 8.9], [-3.93, 3.26, 9.12], [-1.58, 1.52, 9.3], [-2.1, 5.77, 10.19], [0.15, 4.03, 10.47], [-6.16, 0.94, 10.53], [-3.84, 6.79, 10.72], [-1.14, 4.82, 11.26], [-4.47, 3.29, 11.42], [-3.71, 1.1, 11.44], [-4.31, 5.62, 11.8], [-1.44, 1.32, 11.79], [-2.1, 3.62, 12.03], [-0.5, 5.85, 12.42], [-6.29, 1.45, 13.39], [-4.71, 3.68, 13.79], [-5.35, 5.97, 13.98], [-2.52, 1.68, 13.98], [-3.09, 6.17, 14.39], [-2.31, 4.0, 14.39], [-5.67, 2.48, 14.59], [-3.01, 0.54, 15.08], [-0.64, 6.37, 15.23], [-0.3, 3.24, 15.4], [-4.67, 1.53, 15.66], [-5.2, 5.66, 16.43], [-2.92, 3.95, 16.69], [-2.59, 0.82, 16.87], [-0.22, 6.65, 17.02], [-4.21, 4.71, 17.51], [-0.91, 3.19, 17.7], [-0.13, 1.02, 17.7], [-0.7, 5.51, 18.12], [-4.53, 1.22, 18.12], [-5.16, 3.51, 18.3], [-3.58, 5.74, 18.7], [-2.72, 1.34, 19.67], [-1.13, 3.58, 20.04], [-1.73, 5.9, 20.29], [-5.61, 1.54, 20.33], [0.64, 6.05, 20.79], [-5.32, 3.89, 20.6], [-2.08, 2.38, 20.86], [-6.12, 0.36, 21.37], [-3.77, 6.22, 21.54], [-3.33, 3.16, 21.68], [-1.03, 1.44, 21.87], [-1.73, 5.64, 22.67], [-6.02, 3.83, 22.75], [-5.83, 0.45, 23.24], [-3.29, 6.59, 23.35], [-0.71, 4.73, 23.8], [-4.01, 3.33, 24.09], [-3.33, 1.12, 23.73], [-3.47, 5.62, 24.77], [-1.04, 1.27, 24.16], [-1.7, 3.48, 24.42], [-0.21, 5.89, 24.9], [-9.73, 1.61, 7.09], [-8.29, 3.96, 7.7], [-8.76, 6.26, 7.92], [-12.78, 1.82, 7.61], [-6.51, 6.25, 7.86], [-12.63, 4.02, 8.27], [-9.21, 2.63, 8.28], [-6.57, 0.67, 8.67], [-10.8, 6.53, 8.9], [-10.57, 3.26, 9.12], [-8.23, 1.52, 9.3], [-8.75, 5.77, 10.19], [-6.5, 4.03, 10.47], [-12.81, 0.94, 10.53], [-10.48, 6.79, 10.72], [-7.79, 4.82, 11.26], [-11.12, 3.29, 11.42], [-10.36, 1.1, 11.44], [-10.96, 5.62, 11.8], [-8.09, 1.32, 11.79], [-8.75, 3.62, 12.03], [-7.15, 5.85, 12.42], [-12.94, 1.45, 13.39], [-11.36, 3.68, 13.79], [-11.99, 5.97, 13.98], [-9.17, 1.68, 13.98], [-9.74, 6.17, 14.39], [-8.96, 4.0, 14.39], [-12.32, 2.48, 14.59], [-9.66, 0.54, 15.08], [-7.28, 6.37, 15.23], [-6.95, 3.24, 15.4], [-11.32, 1.53, 15.66], [-11.85, 5.66, 16.43], [-9.57, 3.95, 16.69], [-9.24, 0.82, 16.87], [-6.86, 6.65, 17.02], [-10.85, 4.71, 17.51], [-7.56, 3.19, 17.7], [-6.78, 1.02, 17.7], [-7.35, 5.51, 18.12], [-11.18, 1.22, 18.12], [-11.81, 3.51, 18.3], [-10.23, 5.74, 18.7], [-9.37, 1.34, 19.67], [-7.81, 3.57, 20.09], [-8.41, 5.88, 20.21], [-12.14, 1.51, 20.29], [-6.18, 6.03, 20.6], [-12.11, 3.83, 20.69], [-8.77, 2.36, 20.87], [-12.55, 0.4, 21.44], [-10.1, 6.37, 21.73], [-10.09, 3.12, 21.65], [-7.83, 1.32, 21.91], [-7.98, 5.77, 23.52], [-12.71, 3.98, 22.96], [-12.25, 0.86, 23.22], [-9.91, 6.6, 23.58], [-7.18, 4.24, 23.9], [-10.78, 3.11, 23.9], [-10.08, 0.97, 24.58], [-10.59, 5.39, 24.4], [-7.81, 0.9, 24.26], [-8.39, 3.1, 23.96], [-6.16, 3.91, 25.3], [-7.26, 1.1, 48.24], [-9.57, 1.33, 48.91], [-10.19, 2.44, 46.78], [-5.55, 6.32, 46.69], [-7.09, 0.75, 44.7], [-9.52, 1.2, 44.73], [-10.2, 2.45, 42.74], [-5.56, 6.33, 42.74], [-7.09, 0.74, 40.75], [-9.51, 1.18, 40.75], [-10.2, 2.45, 38.76], [-5.56, 6.33, 38.76], [-7.09, 0.74, 36.78], [-9.51, 1.18, 36.78], [-10.2, 2.45, 34.79], [-5.56, 6.33, 34.79], [-7.09, 0.74, 32.81], [-9.51, 1.18, 32.81], [-10.25, 2.45, 30.86], [-5.52, 6.35, 30.84], [-7.03, 0.8, 28.9], [-9.47, 1.07, 28.97], [-10.3, 2.64, 27.4], [-5.74, 6.62, 26.81], [-3.73, 2.82, 48.24], [-6.04, 3.05, 48.91], [-6.66, 4.16, 46.78], [-2.85, 1.17, 46.69], [-3.56, 2.46, 44.7], [-5.99, 2.92, 44.73], [-6.67, 4.17, 42.74], [-2.86, 1.18, 42.74], [-3.55, 2.45, 40.75], [-5.98, 2.9, 40.75], [-6.67, 4.17, 38.76], [-2.86, 1.18, 38.76], [-3.55, 2.45, 36.78], [-5.98, 2.9, 36.78], [-6.67, 4.17, 34.79], [-2.86, 1.18, 34.79], [-3.55, 2.45, 32.81], [-5.98, 2.9, 32.81], [-6.65, 4.2, 30.84], [-2.86, 1.2, 30.81], [-3.54, 2.48, 28.83], [-5.94, 2.96, 28.87], [-6.73, 4.43, 27.09], [-2.91, 1.36, 26.75], [-0.2, 4.53, 48.24], [-2.5, 4.77, 48.91], [-3.12, 5.87, 46.78], [-12.62, 2.89, 46.69], [-0.02, 4.18, 44.7], [-2.45, 4.63, 44.73], [-3.13, 5.88, 42.74], [-12.63, 2.9, 42.74], [-0.02, 4.17, 40.75], [-2.45, 4.62, 40.75], [-3.13, 5.88, 38.76], [-12.63, 2.9, 38.76], [-0.02, 4.17, 36.78], [-2.45, 4.62, 36.78], [-3.13, 5.88, 34.79], [-12.63, 2.9, 34.79], [-0.02, 4.17, 32.81], [-2.45, 4.62, 32.81], [-3.1, 5.87, 30.76], [-12.68, 2.92, 30.76], [-0.1, 4.12, 28.68], [-2.5, 4.67, 28.64], [-3.36, 6.18, 26.77], [-12.6, 2.84, 26.66], [-9.96, 6.25, 48.24], [-12.27, 6.48, 48.91], [-0.43, 0.72, 46.78], [-9.08, 4.6, 46.69], [-9.79, 5.89, 44.7], [-12.22, 6.35, 44.73], [-0.44, 0.74, 42.74], [-9.09, 4.62, 42.74], [-9.78, 5.88, 40.75], [-12.21, 6.33, 40.75], [-0.44, 0.74, 38.76], [-9.09, 4.62, 38.76], [-9.78, 5.88, 36.78], [-12.21, 6.33, 36.78], [-0.44, 0.74, 34.79], [-9.09, 4.62, 34.79], [-9.78, 5.88, 32.81], [-12.21, 6.33, 32.81], [-0.45, 0.73, 30.85], [-9.09, 4.59, 30.86], [-9.76, 5.79, 28.83], [-12.19, 6.22, 28.91], [-0.61, 0.93, 27.37], [-9.13, 4.63, 26.8]], "largest_force_eV_per_A": 0.076}, "notes_on_the_results": {"warnings": ["The joined cell has rearranged, moving an atom of O in Ca₂V₂O₇ by 1.8 Å, and another search could end elsewhere."]}, "run_times": ["structure search with the learned potential PET-MAD and D3 (228 atoms): 453 s on 16 vCPUs (Intel Xeon).", "r²SCAN+rVV10 potentials and edges of a bulk crystal in our DFT code, 2 runs (2 to 22 atoms): 8 to 9 s each on 16 vCPUs (AMD EPYC, Intel Xeon).", "HSE06 band edges of a bulk crystal in our DFT code (22 atoms): 12 s on 60 vCPUs (AMD EPYC).", "HSE06 band edges of a bulk crystal in our DFT code (2 atoms): 11 s on 16 vCPUs (Intel Xeon).", "r²SCAN+rVV10 relaxation of a slab in our DFT code, 5 runs (96 to 228 atoms): 102 to 2,898 s each on 16 vCPUs (AMD EPYC, Intel Xeon).", "r²SCAN+rVV10 single point of a slab in our DFT code, 5 runs (96 to 228 atoms): 84 to 743 s each on 16 vCPUs (Intel Xeon)."]}